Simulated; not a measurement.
{"material": "Pnma YF₃(010) on P3₁21 Te(10-10)", "family": "junctions of semiconductors and insulators", "design": {"substrate": "Te", "film": "YF3", "fit": 1}, "method": "One abrupt interface between two stoichiometric slabs in vacuum, at 0 K, with the film strained to the substrate. Indices are on the axes of each space group's standard setting. Each crystal was relaxed beforehand in r²SCAN+rVV10 in VASP. The learned potential PET-MAD ranked its faces and endings, and with D3 chose the arrangement, and but for magnetic metals and some other magnets set the film's thinning and inner displacements and each slab's far face, which DFT holds as they are. r²SCAN+rVV10 in our DFT code (PAW, 480 eV, dipole correction) relaxed up to 6 Å on each side of the interface, and the same atoms of each slab alone, for up to three pairs of endings. The values are those of the pair with the highest work of separation less the cost of its two cuts, which is the potential's less what the bare slabs gain in DFT. Band edges are those of the unstrained bulk crystals in HSE06, plus any spin–orbit shift from r²SCAN in VASP, lined up by the atoms' potentials in each slab's middle, and followed to the interface along any field there.", "check_against_measurements": {"summary": "The valence offsets were compared with published measurements on 103 pairs, whatever face was measured, and the conduction offsets on 40, many of them derived from measured gaps. They were 0.91 and 0.93 eV off (root mean square). Half of the valence offsets were within 0.38 eV, but 19 missed by over 1 eV, and the worst by 3.9 eV. Sorted afterwards, those with a face that is said to be made neutral by a partly filled plane, or with a warning of a field, did no better than predicting no change, and those with a gap of over 6 eV were about 1.2 eV off. The work and the dipole are unchecked. About a fifth of the library was added after this comparison: most of its magnets, ordered alloys and semimetals, every crystal of over 24 atoms, and those with Pr, Nd or a noble gas.", "properties": {"valence offset": {"bar": "missed, with a mean error in a change of 0.92 eV, against a bar of 0.35 and 1.76 for predicting no change", "least_change_taken_as_resolved": "0.95 eV"}, "conduction offset": {"bar": "missed, with a mean error in a change of 0.70 eV, against a bar of 0.35 and 1.42 for predicting no change", "least_change_taken_as_resolved": "0.95 eV"}}}, "warnings": ["Nothing tests how far the two crystals would react in time, or whether this interface could be grown. Other faces, endings or oxygen contents can give very different values."], "substrate": {"formula": "Te", "space_group": "P3_121", "lattice_lengths_A": [4.467, 4.467, 5.95], "face": "(10-10)", "cells_in_the_ending": 1, "outer_planes_before_relaxing": "Te, Te at 1.0 Å, Te at 2.1 Å", "hse06_gap_eV": 0.41, "r2scan_rvv10_gap_without_spin_orbit_coupling_eV": 0.34, "spin_orbit_coupling_included": true, "bare_ionisation_energy_eV": 4.7, "bare_electron_affinity_eV": 4.29}, "film": {"formula": "YF3", "space_group": "Pnma", "lattice_lengths_A": [6.37, 6.835, 4.34], "face": "(010)", "cells_in_the_ending": 1, "outer_planes_before_relaxing": "F₂, Y₂F₂ at 1.3 Å, F₂ at 2.6 Å", "on_the_relaxed_bare_face": "each element's outermost atom lies at a depth of 0.0 Å for F and 1.3 Å for Y", "note": "The lattice lengths are the unstrained crystal's, and the bare levels the strained film's.", "hse06_gap_eV": 10.31, "r2scan_rvv10_gap_without_spin_orbit_coupling_eV": 8.72, "spin_orbit_coupling_included": true, "bare_ionisation_energy_eV": 10.87, "bare_electron_affinity_eV": 0.56}, "fit": "3 cells of YF₃(010) on 3 of Te(10-10), with [101] along [1-21-3], in 79.7 Å² and 198 atoms; the film is strained by +0.0% and −3.8% in the plane and +1.5% along its normal", "values": {"valence_offset_eV": -6.15, "conduction_offset_eV": 3.76, "work_of_separation_J_per_m2": 0.22, "shortest_distance_across_A": 3.08, "interface_dipole_eV": 0.03, "alignment": "straddling (type I), with the lower conduction edge in Te and the higher valence edge in Te"}, "standard_errors": {}, "definitions": {"valence_offset_eV": "The film's valence edge less the substrate's.", "conduction_offset_eV": "The film's conduction edge less the substrate's.", "work_of_separation_J_per_m2": "The energy to part the interface into two relaxed slabs, with the film still strained.", "shortest_distance_across_A": "The shortest distance between an atom of the substrate and one of the film.", "interface_dipole_eV": "How far joining raises the film's levels against the substrate's, from where a common vacuum level puts them."}, "search": ["the learned potential PET-MAD, with D3's dispersion, relaxed 32 placings, and has a work of separation of 0.23 J/m² for this one", "Te ends, before relaxing and in one cell of its face, in Te, Te at 1.0 Å, Te at 2.1 Å", "YF₃ ends, before relaxing and in one cell of its face, in F₂, Y₂F₂ at 1.3 Å, F₂ at 2.6 Å"], "other_endings": [], "bonding": "shortest distance across 3.08 Å (F–Te, the film's atom first); contacts within 1.17 times their covalent radii and 0.7 Å of both atoms' shortest: none", "structure": {"cell_A": [[4.467, 5.95, 0.0], [-8.933, 5.95, 0.0], [0.0, 0.0, 57.6]], "symbols": "Te Te Te Te Te Te Te Te Te Te Te Te Te Te Te Te Te Te Te Te Te Te Te Te Te Te Te Te Te Te Te Te Te Te Te Te Te Te Te Te Te Te Te Te Te Te Te Te Te Te Te Te Te Te F F Y Y F F F F F F Y Y F F F F F F Y Y F F F F F F Y Y F F F F F F Y Y F F F F F F Y Y F F F F F F Y Y F F F F F F Y Y F F F F F F Y Y F F F F F F Y Y F F F F F F Y Y F F F F F F Y Y F F F F F F Y Y F F F F F F Y Y F F F F F F Y Y F F F F F F Y Y F F F F F F Y Y F F F F F F Y Y F F F F", "substrate_atoms": 54, "positions_from_the_learned_potential_A": [[-1.72, 5.84, 6.88], [-3.4, 7.85, 7.79], [-1.65, 9.83, 8.91], [-3.89, 5.94, 10.8], [-1.18, 7.93, 11.82], [-3.87, 9.92, 12.84], [-1.64, 5.95, 14.66], [-3.42, 7.93, 15.68], [-1.64, 9.92, 16.71], [-3.87, 5.95, 18.53], [-1.18, 7.93, 19.55], [-3.87, 9.92, 20.58], [-1.64, 5.95, 22.39], [-3.42, 7.93, 23.42], [-1.66, 9.92, 24.43], [-3.94, 6.04, 26.21], [-1.28, 8.01, 27.42], [-4.0, 9.99, 28.31], [-6.18, 5.84, 6.88], [1.07, 1.9, 7.79], [2.82, 3.88, 8.91], [-8.36, 5.94, 10.8], [-5.65, 7.93, 11.82], [0.59, 3.97, 12.84], [-6.11, 5.95, 14.66], [1.05, 1.98, 15.68], [2.83, 3.97, 16.71], [-8.34, 5.95, 18.53], [-5.65, 7.93, 19.55], [0.59, 3.97, 20.58], [-6.11, 5.95, 22.39], [1.05, 1.98, 23.42], [2.81, 3.98, 24.44], [-8.43, 6.01, 26.34], [-5.71, 7.97, 27.37], [0.48, 4.0, 28.35], [2.75, 5.84, 6.88], [1.07, 7.85, 7.79], [-1.65, 3.88, 8.91], [0.57, 5.94, 10.8], [-1.18, 1.98, 11.82], [-3.87, 3.97, 12.84], [2.83, 5.95, 14.66], [1.05, 7.93, 15.68], [-1.64, 3.97, 16.71], [0.59, 5.95, 18.53], [-1.18, 1.98, 19.55], [-3.87, 3.97, 20.58], [2.83, 5.95, 22.39], [1.05, 7.93, 23.42], [-1.65, 3.97, 24.43], [0.49, 6.01, 26.38], [-1.3, 2.03, 27.41], [-3.93, 4.03, 28.17], [-5.71, 10.02, 50.72], [-0.06, 4.1, 50.68], [4.1, 5.65, 49.42], [1.62, 3.28, 49.41], [-5.69, 7.63, 49.41], [-0.24, 1.9, 49.49], [-0.06, 4.06, 48.09], [-5.6, 9.99, 48.09], [-3.85, 8.33, 47.24], [1.68, 2.45, 47.23], [-7.98, 6.71, 45.93], [-5.55, 9.2, 45.94], [1.76, 4.86, 45.93], [-3.68, 10.46, 45.91], [1.67, 2.46, 44.64], [-3.86, 8.31, 44.64], [-5.59, 9.95, 43.75], [-0.06, 4.1, 43.74], [4.05, 5.71, 42.46], [1.63, 3.21, 42.46], [-5.68, 7.55, 42.46], [-0.25, 1.95, 42.46], [-0.06, 4.1, 41.17], [-5.59, 9.95, 41.17], [-3.86, 8.31, 40.28], [1.67, 2.46, 40.28], [-7.97, 6.7, 38.99], [-5.55, 9.2, 38.99], [1.76, 4.86, 38.99], [-3.67, 10.46, 38.99], [1.67, 2.46, 37.7], [-3.86, 8.31, 37.71], [-5.59, 9.95, 36.82], [-0.06, 4.1, 36.81], [4.05, 5.7, 35.54], [1.62, 3.22, 35.53], [-5.69, 7.55, 35.51], [-0.25, 1.95, 35.52], [-0.06, 4.09, 34.2], [-5.61, 9.96, 34.21], [-3.88, 8.34, 33.36], [1.67, 2.44, 33.35], [-8.03, 6.75, 32.05], [-5.55, 9.12, 32.05], [1.77, 4.78, 31.99], [-3.71, 10.49, 31.96], [-7.14, 8.29, 30.71], [-3.86, 8.28, 30.77], [-2.74, 2.09, 50.72], [-1.55, 8.06, 50.68], [-1.85, 3.66, 49.42], [0.13, 7.25, 49.41], [1.75, 5.65, 49.41], [-1.73, 5.87, 49.49], [-1.54, 8.03, 48.09], [-2.63, 2.05, 48.09], [3.59, 6.35, 47.24], [0.19, 6.42, 47.23], [-0.54, 4.73, 45.93], [1.9, 7.21, 45.94], [-4.2, 2.88, 45.93], [-0.7, 2.53, 45.91], [0.18, 6.43, 44.64], [3.58, 6.32, 44.64], [-2.61, 2.02, 43.75], [-1.55, 8.07, 43.74], [-1.9, 3.72, 42.46], [0.14, 7.18, 42.46], [1.77, 5.57, 42.46], [-1.74, 5.92, 42.46], [-1.55, 8.07, 41.17], [-2.61, 2.02, 41.17], [3.58, 6.32, 40.28], [0.18, 6.43, 40.28], [-0.53, 4.72, 38.99], [1.9, 7.21, 38.99], [-4.2, 2.88, 38.99], [-0.7, 2.52, 38.99], [0.18, 6.43, 37.7], [3.58, 6.32, 37.71], [-2.61, 2.02, 36.82], [-1.55, 8.07, 36.81], [-1.9, 3.72, 35.53], [0.13, 7.18, 35.53], [1.76, 5.57, 35.51], [-1.73, 5.91, 35.52], [-1.56, 8.04, 34.21], [-2.63, 2.03, 34.21], [3.56, 6.36, 33.35], [0.2, 6.41, 33.34], [-0.57, 4.8, 32.01], [1.91, 7.18, 32.04], [-4.2, 2.82, 32.03], [-0.68, 2.59, 31.96], [0.32, 6.43, 30.72], [3.59, 6.38, 30.76], [-4.23, 6.06, 50.72], [-7.5, 6.08, 50.68], [-3.34, 7.63, 49.42], [-5.83, 5.27, 49.41], [-4.2, 3.67, 49.41], [-3.22, 9.84, 49.49], [-7.5, 6.04, 48.09], [-4.12, 6.02, 48.09], [-2.36, 4.37, 47.24], [-5.77, 4.44, 47.23], [-2.03, 8.7, 45.93], [-4.06, 5.23, 45.94], [-5.68, 6.84, 45.93], [-2.19, 6.49, 45.91], [-5.78, 4.44, 44.64], [-2.37, 4.34, 44.64], [-4.1, 5.98, 43.75], [-7.5, 6.08, 43.74], [-3.39, 7.69, 42.46], [-5.82, 5.2, 42.46], [-4.19, 3.58, 42.46], [-3.22, 9.89, 42.46], [-7.5, 6.09, 41.17], [-4.1, 5.98, 41.17], [-2.37, 4.34, 40.28], [-5.77, 4.44, 40.28], [-2.02, 8.69, 38.99], [-4.06, 5.23, 38.99], [-5.69, 6.84, 38.99], [-2.19, 6.49, 38.99], [-5.78, 4.44, 37.7], [-2.37, 4.34, 37.71], [-4.1, 5.98, 36.82], [-7.5, 6.08, 36.81], [-3.39, 7.68, 35.54], [-5.83, 5.2, 35.54], [-4.2, 3.58, 35.51], [-3.23, 9.88, 35.52], [-7.52, 6.07, 34.21], [-4.1, 5.98, 34.22], [-2.37, 4.39, 33.34], [-5.78, 4.41, 33.37], [-2.07, 8.74, 32.06], [-4.06, 5.17, 32.07], [-5.68, 6.77, 32.05], [-2.19, 6.53, 31.94], [-5.74, 4.4, 30.78], [-2.38, 4.34, 30.78]], "relaxed_positions_A": [[-1.72, 5.84, 6.88], [-3.4, 7.85, 7.79], [-1.65, 9.83, 8.91], [-3.89, 5.94, 10.8], [-1.18, 7.93, 11.82], [-3.87, 9.92, 12.84], [-1.64, 5.95, 14.66], [-3.42, 7.93, 15.68], [-1.64, 9.92, 16.71], [-3.87, 5.95, 18.53], [-1.18, 7.93, 19.55], [-3.87, 9.92, 20.58], [-1.64, 5.95, 22.39], [-3.42, 7.93, 23.42], [-1.64, 9.94, 24.42], [-3.9, 6.0, 26.16], [-1.31, 7.97, 27.3], [-4.03, 9.95, 28.23], [-6.18, 5.84, 6.88], [1.07, 1.9, 7.79], [2.82, 3.88, 8.91], [-8.36, 5.94, 10.8], [-5.65, 7.93, 11.82], [0.59, 3.97, 12.84], [-6.11, 5.95, 14.66], [1.05, 1.98, 15.68], [2.83, 3.97, 16.71], [-8.34, 5.95, 18.53], [-5.65, 7.93, 19.55], [0.59, 3.97, 20.58], [-6.11, 5.95, 22.39], [1.05, 1.98, 23.42], [2.83, 3.98, 24.43], [-8.4, 5.98, 26.29], [-5.76, 7.91, 27.26], [0.45, 3.98, 28.27], [2.75, 5.84, 6.88], [1.07, 7.85, 7.79], [-1.65, 3.88, 8.91], [0.57, 5.94, 10.8], [-1.18, 1.98, 11.82], [-3.87, 3.97, 12.84], [2.83, 5.95, 14.66], [1.05, 7.93, 15.68], [-1.64, 3.97, 16.71], [0.59, 5.95, 18.53], [-1.18, 1.98, 19.55], [-3.87, 3.97, 20.58], [2.83, 5.95, 22.39], [1.05, 7.93, 23.42], [-1.63, 3.98, 24.42], [0.54, 5.98, 26.33], [-1.33, 2.0, 27.3], [-3.95, 4.01, 28.11], [-5.71, 10.02, 50.69], [-0.05, 4.09, 50.65], [4.11, 5.64, 49.39], [1.62, 3.28, 49.38], [-5.68, 7.63, 49.38], [-0.24, 1.9, 49.46], [-0.05, 4.06, 48.06], [-5.6, 9.98, 48.06], [-3.85, 8.33, 47.21], [1.68, 2.45, 47.2], [-7.98, 6.71, 45.9], [-5.54, 9.19, 45.91], [1.77, 4.86, 45.9], [-3.67, 10.46, 45.88], [1.67, 2.46, 44.61], [-3.86, 8.3, 44.61], [-5.59, 9.95, 43.72], [-0.05, 4.1, 43.72], [4.06, 5.7, 42.43], [1.63, 3.21, 42.43], [-5.67, 7.55, 42.43], [-0.24, 1.95, 42.43], [-0.05, 4.1, 41.14], [-5.59, 9.95, 41.14], [-3.86, 8.3, 40.25], [1.68, 2.46, 40.25], [-7.97, 6.7, 38.96], [-5.54, 9.19, 38.96], [1.76, 4.86, 38.96], [-3.67, 10.45, 38.96], [1.67, 2.46, 37.67], [-3.86, 8.3, 37.68], [-5.59, 9.95, 36.79], [-0.05, 4.1, 36.78], [4.07, 5.69, 35.5], [1.63, 3.22, 35.49], [-5.68, 7.55, 35.49], [-0.24, 1.94, 35.51], [-0.05, 4.08, 34.19], [-5.61, 9.96, 34.19], [-3.87, 8.35, 33.36], [1.67, 2.42, 33.34], [-8.03, 6.74, 32.02], [-5.55, 9.11, 32.03], [1.77, 4.77, 31.98], [-3.71, 10.48, 31.95], [-7.14, 8.29, 30.71], [-3.87, 8.25, 30.79], [-2.73, 2.09, 50.69], [-1.54, 8.06, 50.65], [-1.85, 3.66, 49.39], [0.13, 7.25, 49.38], [1.76, 5.65, 49.38], [-1.72, 5.87, 49.46], [-1.54, 8.03, 48.06], [-2.62, 2.05, 48.06], [3.6, 6.35, 47.21], [0.19, 6.42, 47.2], [-0.53, 4.73, 45.9], [1.9, 7.21, 45.91], [-4.19, 2.87, 45.9], [-0.69, 2.52, 45.88], [0.19, 6.42, 44.61], [3.59, 6.32, 44.61], [-2.61, 2.01, 43.72], [-1.54, 8.07, 43.72], [-1.9, 3.72, 42.43], [0.14, 7.18, 42.43], [1.77, 5.57, 42.43], [-1.73, 5.92, 42.43], [-1.54, 8.07, 41.14], [-2.61, 2.02, 41.14], [3.59, 6.32, 40.25], [0.19, 6.42, 40.25], [-0.52, 4.72, 38.96], [1.9, 7.21, 38.96], [-4.19, 2.87, 38.96], [-0.69, 2.52, 38.96], [0.19, 6.42, 37.67], [3.59, 6.32, 37.68], [-2.61, 2.01, 36.79], [-1.54, 8.07, 36.78], [-1.88, 3.71, 35.49], [0.14, 7.18, 35.49], [1.77, 5.57, 35.5], [-1.72, 5.91, 35.52], [-1.55, 8.02, 34.19], [-2.62, 2.03, 34.19], [3.57, 6.37, 33.34], [0.21, 6.39, 33.33], [-0.57, 4.79, 31.99], [1.92, 7.16, 32.02], [-4.2, 2.81, 32.03], [-0.69, 2.58, 31.95], [0.3, 6.42, 30.73], [3.58, 6.36, 30.76], [-4.22, 6.06, 50.69], [-7.5, 6.08, 50.65], [-3.34, 7.63, 49.39], [-5.82, 5.26, 49.38], [-4.2, 3.66, 49.38], [-3.21, 9.84, 49.46], [-7.49, 6.04, 48.06], [-4.11, 6.02, 48.06], [-2.36, 4.37, 47.21], [-5.76, 4.44, 47.2], [-2.02, 8.69, 45.9], [-4.05, 5.23, 45.91], [-5.68, 6.84, 45.9], [-2.18, 6.49, 45.88], [-5.77, 4.44, 44.61], [-2.37, 4.34, 44.61], [-4.1, 5.98, 43.72], [-7.5, 6.08, 43.72], [-3.38, 7.69, 42.43], [-5.81, 5.19, 42.43], [-4.18, 3.58, 42.43], [-3.22, 9.88, 42.43], [-7.5, 6.09, 41.14], [-4.1, 5.98, 41.14], [-2.37, 4.34, 40.25], [-5.77, 4.44, 40.25], [-2.01, 8.69, 38.96], [-4.05, 5.23, 38.96], [-5.68, 6.84, 38.96], [-2.18, 6.49, 38.96], [-5.77, 4.44, 37.67], [-2.37, 4.34, 37.68], [-4.1, 5.98, 36.79], [-7.5, 6.08, 36.78], [-3.37, 7.67, 35.51], [-5.82, 5.2, 35.5], [-4.19, 3.58, 35.5], [-3.21, 9.87, 35.51], [-7.51, 6.05, 34.19], [-4.1, 5.98, 34.2], [-2.36, 4.39, 33.34], [-5.77, 4.4, 33.37], [-2.08, 8.73, 32.04], [-4.06, 5.16, 32.05], [-5.68, 6.76, 32.06], [-2.19, 6.53, 31.95], [-5.74, 4.4, 30.79], [-2.39, 4.33, 30.79]], "largest_force_eV_per_A": 0.053}, "run_times": ["structure search with the learned potential PET-MAD and D3 (198 atoms): 468 s on 16 vCPUs (AMD EPYC).", "r²SCAN+rVV10 potentials and edges of a bulk crystal in our DFT code, 2 runs (3 to 16 atoms): 4 to 5 s each on 16 vCPUs (AMD EPYC).", "HSE06 band edges of a bulk crystal in our DFT code, 2 runs (3 to 16 atoms): 7 to 9 s each on 16 vCPUs (AMD EPYC, Intel Xeon).", "r²SCAN+rVV10 relaxation of a slab in our DFT code, 3 runs (54 to 198 atoms): 58 to 839 s each on 16 vCPUs (AMD EPYC, Intel Xeon).", "r²SCAN+rVV10 single point of a slab in our DFT code, 3 runs (54 to 198 atoms): 109 to 491 s each on 16 vCPUs (AMD EPYC, Intel Xeon)."]}